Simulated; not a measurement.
{"property": "nucleation of a metal on a surface: a small cluster, flat against heaped", "metal": "Al", "atoms": 3, "substrate": "hydroxylated α-Al₂O₃(0001), with 15.3 bridging OH per nm²", "series": ["Al clusters on hydroxylated α-Al₂O₃(0001), with 15.3 bridging OH per nm², by the number of atoms", "Clusters of 3 atoms on hydroxylated α-Al₂O₃(0001), with 15.3 bridging OH per nm², by the metal", "Clusters of 3 Al atoms, by the substrate"], "slab": "The slab was cut from the bulk crystal, with 4 Al–O₃–Al layers, of which the lowest is held. Each outer Al was replaced by three H. Its back is bare and relaxed. Its cell has 154 atoms.", "method": "Plane-wave PAW DFT, with a dipole correction, a 2×2 k-mesh and 0.03 eV of Gaussian smearing, from which the energies are extrapolated to none. r²SCAN+rVV10 (cutoff 570 eV) chose the structures. PBEsol (510 eV) and rev-vdW-DF2 (510 eV) relaxed those again wherever they give a value, with no wider search. All are on r²SCAN+rVV10's lattice. In the DFT code each final energy had a search for lower electronic states with collinear spins, which doesn't try every magnetic order. There is no spin–orbit, zero-point or thermal term, and no vibrations were calculated. The free atom is in each method's lowest state, which needn't be the real atom's.", "search": "The learned potentials PET-MAD-S v1.6.0 and PET-OMat-S v1.0.0 (with D3) and a third one relaxed 390 random, grown and altered starts, and any that split or came within 4.3 Å of its periodic image was dropped. r²SCAN+rVV10 at 450 eV on a 1×1 k-mesh shifted off Γ began to relax 18 of their low structures, and went on with 9, of which 4 had the full settings. A potential also chose some of the relaxations' steps, but every structure here ends on DFT's own forces (at most 0.06 eV/Å, or 0.08 in the other relaxed methods). In PBEsol the lone adatom is a lower one, at another site or spin than the one that is printed, from a separate search for its diffusion in the same cell. The clusters had no such search, so that is left out of the agreement on the binding's sign.", "definitions": "A cluster is heaped if an atom sits on top of others, or stands over 1.2 Å above one and clearly further from the slab, so an upright one counts. Any other is called flat, and can be tilted, puckered or even three-dimensional. Either may be a saddle. One under which a bond of the slab has parted counts apart, as reacted. Reactions, alloying and defects weren't searched for. But for their difference, the energies are of the lower of flat and heaped, and a positive binding is a gain.", "known_errors": "This method missed our own marks against measurements. In r²SCAN+rVV10, dimers' binding on metals had a median error of 47% (0.09 eV; always guessing the measured median gives 34%), too strong in 6 of 14, with the right sign in 10 of 11 changes over 0.1 eV. Lone atoms' binding, nearly all on metals, had a median error of 26% (0.53 eV; always guessing the measured median gives 15%), too strong in 21 of 26, with the right sign in 48 of 62 changes over 0.1 eV. Whether the flat cluster of six is the lower gave the observed wetting in 50 of 59 pairs, and wrongly said 'wets' in 9 and 'does not wet' in 0, while guessing that metals alone are wetted gets 50. No nitride, silica or passivated face was among these. A search of twice the effort from another seed, on 25 random pairs of this sort, ended over 0.1 eV lower for 8 of 129 structures and as much higher for 1 (by at most 1.2 eV, or 11% of that one's binding against free atoms). It found 6 forms that the first hadn't, and missed 3. With a denser mesh (and a metal one layer thicker) or a wider sheet, the binding per atom of 12 clusters of four against free atoms moved by at most 0.09 eV (2%). Heaped less flat moved by at most 0.11 eV (10% of its mean size), but for one case whose new search missed the lowest heap, by 2.0 eV.", "doubts": ["Some of these results are doubtful; see the notes after them."], "energies_eV": {"heaped less flat, for the whole cluster (positive if flat is lower)": {"r²SCAN+rVV10": -1.13, "PBEsol": -0.99, "rev-vdW-DF2": -0.83}, "binding per atom, against lone adatoms": {"r²SCAN+rVV10": 0.87, "PBEsol": 0.85, "rev-vdW-DF2": 0.74}, "binding of the last atom, against a lone adatom": {"r²SCAN+rVV10": 2.02, "PBEsol": 2.04, "rev-vdW-DF2": 1.76}, "energy per atom over the bulk metal": {"r²SCAN+rVV10": 1.55, "PBEsol": 1.58, "rev-vdW-DF2": 1.38}, "binding per atom, against free atoms": {"r²SCAN+rVV10": 2.19, "PBEsol": 2.23, "rev-vdW-DF2": 1.97}}, "agreement_on_the_sign": {"heaped less flat, for the whole cluster (positive if flat is lower)": "all 3 methods agree", "binding per atom, against lone adatoms": "all 2 methods agree"}, "reacted_over_the_lowest_intact_in_r²SCAN+rVV10_eV": -1.99, "structures_in_r²SCAN+rVV10": {"surface_cell_ang": [[12.58, 0.0], [-6.29, 10.89]], "flat": {"shape": "planar", "raised_atoms": 0, "distances_between_neighbours_ang": [2.57, 2.62], "each_atom's_nearest_in_the_slab_ang": ["O 2.02", "H 2.33, O 2.50, H 2.67", "O 2.03"], "heights_over_the_clean_slab's_highest_atom_but_H_ang": [2.08, 2.44, 2.07], "largest_move_of_a_slab_atom_but_H_ang": 0.12, "atoms'_Hirshfeld_moments_muB": [0.6, 0.0, 0.0], "moment_of_the_cell_muB": 1.0, "highest_filled_and_lowest_empty_level_on_the_mesh_from_the_vacuum_eV": [-3.89, -3.04], "binding_within_the_cluster_lifted_off_and_frozen_eV": 3.49, "binding_of_that_frozen_cluster_to_the_slab_eV": 1.94, "distance_to_its_periodic_image_ang": 8.3, "atoms_from_its_middle_ang": ["Al 1.64 1.76 -0.12", "Al 0.41 -0.47 0.24", "Al -2.05 -1.29 -0.13"], "nearest_slab_atoms_ang": ["O 1.78 1.77 -2.13", "O -1.82 -1.32 -2.14", "H 1.66 -1.35 -1.52", "H 2.54 2.39 -2.26", "H -1.12 -0.64 -2.29", "O 1.06 -0.89 -2.14", "H -4.28 -1.59 -1.33", "H -3.42 0.50 -1.32", "H 0.19 3.58 -1.32", "H -0.72 1.37 -1.33", "H 0.22 -3.09 -1.34", "H 3.80 -0.09 -1.34", "H -2.32 -4.23 -1.34", "O -4.44 -1.78 -2.27", "O -3.53 0.67 -2.27", "H 2.90 4.56 -1.33", "O -0.83 1.31 -2.30", "O 0.06 3.77 -2.26"]}, "heaped": {"shape": "planar", "raised_atoms": 2, "distances_between_neighbours_ang": [2.46, 2.53, 2.65], "each_atom's_nearest_in_the_slab_ang": ["O 1.96, O 1.98, O 2.09", "H 3.79", "H 2.86, H 3.10, H 3.17, H 3.23, O 3.27"], "heights_over_the_clean_slab's_highest_atom_but_H_ang": [1.35, 3.75, 3.04], "largest_move_of_a_slab_atom_but_H_ang": 0.21, "atoms'_Hirshfeld_moments_muB": [0.1, 0.4, 0.3], "moment_of_the_cell_muB": 1.0, "highest_filled_and_lowest_empty_level_on_the_mesh_from_the_vacuum_eV": [-3.99, -3.04], "binding_within_the_cluster_lifted_off_and_frozen_eV": 4.17, "binding_of_that_frozen_cluster_to_the_slab_eV": 2.4, "distance_to_its_periodic_image_ang": 10.6, "atoms_from_its_middle_ang": ["Al 0.21 0.64 -1.36", "Al 0.93 0.24 1.04", "Al -1.14 -0.89 0.33"], "nearest_slab_atoms_ang": ["O -0.85 -0.09 -2.84", "O 1.59 0.38 -2.77", "O -0.03 2.22 -2.71", "H -0.75 -1.07 -2.82", "H 2.36 0.98 -2.70", "H -0.95 2.57 -2.67", "Al 0.23 0.86 -4.16", "H -1.96 -2.60 -1.81", "H 0.85 -2.25 -1.82", "H -3.38 -0.93 -1.81", "O 0.88 -2.28 -2.79"]}, "reacted": {"shape": "planar", "distances_between_neighbours_ang": [2.48, 2.67, 2.68], "each_atom's_nearest_in_the_slab_ang": ["H 1.77", "H 1.76", "O 1.75, O 1.95, O 1.98"], "heights_over_the_clean_slab's_highest_atom_but_H_ang": [3.38, 3.55, 1.18], "slab_bonds_parted": {"H–O": 1}, "largest_move_of_a_slab_atom_but_H_ang": 0.29, "bader_charge_e": 1.99, "atoms'_Hirshfeld_moments_muB": [0.4, 0.4, 0.1], "moment_of_the_cell_muB": 1.0, "highest_filled_and_lowest_empty_level_on_the_mesh_from_the_vacuum_eV": [-4.03, -2.81], "distance_to_its_periodic_image_ang": 10.3, "atoms_from_its_middle_ang": ["Al 0.40 1.24 0.68", "Al 0.01 -1.21 0.85", "Al -0.41 -0.03 -1.53"], "nearest_slab_atoms_ang": ["O -1.58 0.42 -2.75", "H -0.83 0.22 1.45", "O 0.90 0.81 -2.70", "O 0.23 -1.61 -2.52", "H 0.72 -2.15 -1.88", "H -2.02 -1.61 -2.72", "H 1.59 1.48 -2.53", "H -0.62 2.68 -1.84", "Al -0.51 1.40 -3.99", "Al 1.38 -0.69 -3.68", "O -0.73 2.87 -2.78", "O -0.04 -0.22 -4.87"]}}, "lone_adatom": {"binding_against_the_free_atom_eV": {"r²SCAN+rVV10": 1.32, "PBEsol": 1.38, "rev-vdW-DF2": 1.23}, "in_r²SCAN+rVV10": {"each_atom's_nearest_in_the_slab_ang": ["O 1.96"], "heights_over_the_clean_slab's_highest_atom_but_H_ang": [1.98], "largest_move_of_a_slab_atom_but_H_ang": 0.11, "bader_charge_e": 0.26, "atoms'_Hirshfeld_moments_muB": [0.6], "moment_of_the_cell_muB": 1.0, "highest_filled_and_lowest_empty_level_on_the_mesh_from_the_vacuum_eV": [-3.02, -2.02]}}, "free_atom's_unpaired_electrons": {"r²SCAN+rVV10": 1.0, "PBEsol": 1.0, "rev-vdW-DF2": 1.0, "HSE06+D3(BJ)": 1.0}, "bulk_metal_cohesive_energy_eV": {"r²SCAN+rVV10": 3.74, "PBEsol": 3.81, "rev-vdW-DF2": 3.35}, "clean_slab_in_r²SCAN+rVV10": {"band_edges_from_the_vacuum_on_a_3x3_mesh_through_Gamma_eV": [-5.57, -0.57]}, "other_runs": "Those of the lone adatom, the clean slab and the other references are in this pair's record of two atoms, and each smaller cluster's in its own.", "notes_on_the_results": {"doubts": ["Under the heaped cluster, a slab atom over 4.5 Å away moved by 1.5 Å, so its energy may include a change of the surface itself.", "The lone adatom is only metastable. A separate search found one that stretches or opens a bond of the surface, and is more strongly bound by 2.10 eV in r²SCAN+rVV10 (61% of its binding), 1.74 eV in PBEsol (56% of its binding) and 1.82 eV in rev-vdW-DF2 (60% of its binding).", "With 3 Al a reacted structure lies lower in r²SCAN+rVV10, so the intact ones that the energies use are only metastable."]}, "run_times": ["relaxations with a learned potential, and not DFT, 4 runs (157 atoms): 1 to 20 s each on one shared H100.", "search for a cluster's structures on the learned potential PET-MAD-S v1.6.0 (157 atoms): 930 s on 8 vCPUs (AMD EPYC).", "search for a cluster's structures on the learned potential PET-OMat-S v1.0.0 (157 atoms): 1,336 s on 8 vCPUs (AMD EPYC).", "r²SCAN+rVV10 points of a first look at a cluster, in the DFT code, 9 runs (157 atoms): 97 to 167 s each on 8 vCPUs (AMD EPYC, AMD EPYC 9755).", "r²SCAN+rVV10 points of a first look at a cluster (first steps chosen on PET-OMat-S v1.0.0, corrected to them), in the DFT code, 5 runs (157 atoms): 140 to 709 s each on 8 vCPUs (AMD EPYC, AMD EPYC 9755, Intel Xeon).", "r²SCAN+rVV10 points of a first look at a cluster (first steps chosen on PET-MAD-S v1.6.0, corrected to them), in the DFT code, 4 runs (157 atoms): 135 to 416 s each on 8 vCPUs (AMD EPYC, Intel Xeon).", "r²SCAN+rVV10 points that relax a cluster, in the DFT code, 5 runs (157 atoms): 97 to 402 s each on 8 vCPUs (AMD EPYC, Intel Xeon).", "r²SCAN+rVV10 points that relax a cluster (first steps chosen on PET-MAD-S v1.6.0, corrected to them), in the DFT code, 2 runs (157 atoms): 720 to 835 s each on 8 vCPUs (AMD EPYC, Intel Xeon).", "r²SCAN+rVV10 points that relax a cluster (first steps chosen on PET-OMat-S v1.0.0, corrected to them), in the DFT code, 2 runs (157 atoms): 565 to 675 s each on 8 vCPUs (AMD EPYC, Intel Xeon).", "r²SCAN+rVV10 points that relax a cluster, with the search for lower states, in the DFT code, 2 runs (157 atoms): 566 to 847 s each on 16 vCPUs (AMD EPYC, Intel Xeon).", "r²SCAN+rVV10 points that relax a cluster, with the search for lower states (first steps chosen on PET-OMat-S v1.0.0, corrected to them), in the DFT code (157 atoms): 377 s on 16 vCPUs (AMD EPYC).", "r²SCAN+rVV10 points that relax a cluster, with the search for lower states (first steps chosen on PET-MAD-S v1.6.0, corrected to them), in the DFT code (157 atoms): 388 s on 16 vCPUs (AMD EPYC).", "PBEsol points that relax a cluster, with the search for lower states, in the DFT code (157 atoms): 919 s on 16 vCPUs (Intel Xeon).", "rev-vdW-DF2 points that relax a cluster, with the search for lower states, in the DFT code (157 atoms): 271 s on 16 vCPUs (AMD EPYC).", "r²SCAN+rVV10 single points of a cluster lifted off its slab, with the search for lower states, in the DFT code, 2 runs (3 atoms): 163 to 207 s each on 8 vCPUs (AMD EPYC 9755).", "PBEsol points that relax a cluster, with the search for lower states (first steps chosen on PET-OMat-S v1.0.0, corrected to them), in the DFT code (157 atoms): 536 s on 16 vCPUs (Intel Xeon).", "rev-vdW-DF2 points that relax a cluster, with the search for lower states (first steps chosen on PET-OMat-S v1.0.0, corrected to them), in the DFT code (157 atoms): 522 s on 16 vCPUs (AMD EPYC 9755)."]}